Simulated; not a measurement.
{"material": "R-3m Th₃N₄(0001) on Pmc2₁ ScAlN₂(010) [wurtzite (10-10)]", "family": "junctions of semiconductors and insulators", "design": {"substrate": "ScAlN2", "film": "Th3N4", "fit": 1}, "method": "One abrupt interface between two stoichiometric slabs in vacuum, at 0 K, with the film strained to the substrate. Indices are on the axes of each space group's standard setting. Each crystal was relaxed beforehand in r²SCAN+rVV10 in VASP. The learned potential PET-MAD ranked its faces and endings, and with D3 chose the arrangement, and but for magnetic metals and some other magnets set the film's thinning and inner displacements and each slab's far face, which DFT holds as they are. r²SCAN+rVV10 in our DFT code (PAW, 480 eV, dipole correction) relaxed up to 6 Å on each side of the interface, and the same atoms of each slab alone, for up to three pairs of endings. The values are those of the pair with the highest work of separation less the cost of its two cuts, which is the potential's less what the bare slabs gain in DFT. Band edges are those of the unstrained bulk crystals in HSE06, plus any spin–orbit shift from r²SCAN in VASP, lined up by the atoms' potentials in each slab's middle, and followed to the interface along any field there.", "check_against_measurements": {"summary": "The valence offsets were compared with published measurements on 103 pairs, whatever face was measured, and the conduction offsets on 40, many of them derived from measured gaps. They were 0.91 and 0.93 eV off (root mean square). Half of the valence offsets were within 0.38 eV, but 19 missed by over 1 eV, and the worst by 3.9 eV. Sorted afterwards, those with a face that is said to be made neutral by a partly filled plane, or with a warning of a field, did no better than predicting no change, and those with a gap of over 6 eV were about 1.2 eV off. The work and the dipole are unchecked. About a fifth of the library was added after this comparison: most of its magnets, ordered alloys and semimetals, every crystal of over 24 atoms, and those with Pr, Nd or a noble gas.", "properties": {"valence offset": {"bar": "missed, with a mean error in a change of 0.92 eV, against a bar of 0.35 and 1.76 for predicting no change", "least_change_taken_as_resolved": "0.95 eV"}, "conduction offset": {"bar": "missed, with a mean error in a change of 0.70 eV, against a bar of 0.35 and 1.42 for predicting no change", "least_change_taken_as_resolved": "0.95 eV"}}}, "known_limit": "Our DFT code often warns that a k-mesh, which is shifted off Γ, lacks the crystal's symmetry. For 107 bulk crystals with that warning, the HSE06 gaps were within 0.1 eV of VASP's. Its effect on the slabs is untested.", "warnings": ["Under this face, ScAlN₂'s ordered cell has planes with unlike shares of Sc and Al, where a random alloy's are alike. So its bare levels and the values belong to this ordering and ending, and needn't be the alloy's.", "ScAlN₂ is a small ordered cell, which stands for a crystal whose mixed atoms are usually disordered. Its gap and band edges may differ from a random one's by a few tenths of an eV.", "Nothing tests how far the two crystals would react in time, or whether this interface could be grown. Other faces, endings or oxygen contents can give very different values."], "substrate": {"formula": "ScAlN2", "space_group": "Pmc2_1", "lattice_lengths_A": [3.322, 5.916, 4.934], "face": "(010)", "cells_in_the_ending": 1, "outer_planes_before_relaxing": "ScN, AlN at 1.0 Å, AlN at 2.8 Å", "on_the_relaxed_bare_face": "each element's outermost atom lies at a depth of 0.0 Å for Sc, 0.0 Å for N and 0.9 Å for Al", "hse06_gap_eV": 4.21, "r2scan_rvv10_gap_without_spin_orbit_coupling_eV": 3.37, "spin_orbit_coupling_included": false, "bare_ionisation_energy_eV": 4.51, "bare_electron_affinity_eV": 0.3}, "film": {"formula": "Th3N4", "space_group": "R-3m", "lattice_lengths_A": [3.872, 3.872, 27.299], "face": "(0001)", "cells_in_the_ending": 1, "outer_planes_before_relaxing": "N, Th at 0.6 Å, N at 2.4 Å", "on_the_relaxed_bare_face": "each element's outermost atom lies at a depth of 0.0 Å for N and 0.5 Å for Th", "note": "The lattice lengths are the unstrained crystal's, and the bare levels the strained film's.", "hse06_gap_eV": 2.23, "r2scan_rvv10_gap_without_spin_orbit_coupling_eV": 1.74, "spin_orbit_coupling_included": true, "bare_ionisation_energy_eV": 4.8, "bare_electron_affinity_eV": 2.56}, "fit": "5 cells of Th₃N₄(0001) on 4 of ScAlN₂(010), with [10-10] along [100], in 65.6 Å² and 198 atoms; the film is strained by +1.9% and −0.9% in the plane and −0.4% along its normal", "values": {"valence_offset_eV": 0.61, "conduction_offset_eV": -1.37, "work_of_separation_J_per_m2": 1.71, "shortest_distance_across_A": 2.15, "interface_dipole_eV": 0.89, "alignment": "straddling (type I), with the lower conduction edge in Th₃N₄ and the higher valence edge in Th₃N₄"}, "standard_errors": {}, "definitions": {"valence_offset_eV": "The film's valence edge less the substrate's.", "conduction_offset_eV": "The film's conduction edge less the substrate's.", "work_of_separation_J_per_m2": "The energy to part the interface into two relaxed slabs, with the film still strained.", "shortest_distance_across_A": "The shortest distance between an atom of the substrate and one of the film.", "interface_dipole_eV": "How far joining raises the film's levels against the substrate's, from where a common vacuum level puts them."}, "search": ["the learned potential PET-MAD, with D3's dispersion, relaxed 32 placings, and has a work of separation of 1.79 J/m² for this one", "ScAlN₂ ends, before relaxing and in one cell of its face, in ScN, AlN at 1.0 Å, AlN at 2.8 Å", "Th₃N₄ ends, before relaxing and in one cell of its face, in N, Th at 0.6 Å, N at 2.4 Å", "ScAlN₂'s indices are on its ordered cell's axes, and its (010) is the (10-10) face of its parent wurtzite"], "other_endings": [], "bonding": "shortest distance across 2.15 Å (N–Sc, the film's atom first); contacts within 1.17 times their covalent radii and 0.7 Å of both atoms' shortest: N–Sc 6.1 per nm² at 2.15–2.32 Å, Th–N 4.6 per nm² at 2.53–2.63 Å", "structure": {"cell_A": [[-6.643, 0.0, 0.0], [-3.322, -9.868, 0.0], [0.0, 0.0, 53.76]], "symbols": "Sc N Al N N Al N Sc Sc N Al N N Al N Sc Sc N Al N N Al N Sc Sc N Al N N Al N Sc Sc N Al N N Al N Sc Sc N Al N N Al N Sc Sc N Al N N Al N Sc Sc N Al N N Al N Sc Sc N Al N N Al N Sc Sc N Al N N Al N Sc Sc N Al N N Al N Sc Sc N Al N N Al N Sc Sc N Al N N Al N Sc Sc N Al N N Al N Sc Sc N Al N N Al N Sc Sc N Al N N Al N Sc N Th N Th N Th N N Th N Th N Th N N Th N Th N Th N N Th N Th N Th N N Th N Th N Th N N Th N Th N Th N N Th N Th N Th N N Th N Th N Th N N Th N Th N Th N N Th N Th N Th N", "substrate_atoms": 128, "positions_from_the_learned_potential_A": [[-6.65, -4.96, 6.99], [-6.65, -2.07, 7.02], [-4.99, -2.5, 7.85], [-4.99, -4.42, 8.0], [-4.99, -1.96, 9.67], [-4.99, -0.09, 9.79], [-6.65, -4.63, 10.69], [-6.65, -2.46, 10.74], [-6.64, -4.93, 12.81], [-6.64, -2.16, 12.86], [-4.98, -2.56, 13.78], [-4.98, -4.44, 13.9], [-4.98, -1.97, 15.55], [-4.98, -0.09, 15.67], [-6.64, -4.63, 16.6], [-6.64, -2.46, 16.65], [-6.64, -4.93, 18.72], [-6.64, -2.16, 18.77], [-4.98, -2.56, 19.7], [-4.98, -4.44, 19.82], [-4.98, -1.97, 21.47], [-4.98, -0.09, 21.59], [-6.64, -4.63, 22.52], [-6.64, -2.46, 22.56], [-6.62, -4.94, 24.63], [-6.64, -2.16, 24.66], [-5.0, -2.54, 25.6], [-4.96, -4.42, 25.72], [-5.11, -1.95, 27.38], [-5.09, -0.06, 27.55], [-6.57, -4.85, 28.42], [-6.71, -2.73, 28.46], [-3.33, -4.96, 6.99], [-3.33, -2.07, 7.02], [-1.67, -2.5, 7.85], [-1.67, -4.42, 8.0], [-1.67, -1.96, 9.67], [-1.67, -0.09, 9.79], [-3.33, -4.63, 10.69], [-3.33, -2.46, 10.74], [-3.32, -4.93, 12.81], [-3.32, -2.16, 12.86], [-1.66, -2.56, 13.78], [-1.66, -4.44, 13.9], [-1.66, -1.97, 15.55], [-1.66, -0.09, 15.67], [-3.32, -4.63, 16.6], [-3.32, -2.46, 16.65], [-3.32, -4.93, 18.72], [-3.32, -2.16, 18.77], [-1.66, -2.56, 19.7], [-1.66, -4.44, 19.82], [-1.66, -1.97, 21.47], [-1.66, -0.09, 21.59], [-3.32, -4.63, 22.52], [-3.32, -2.46, 22.56], [-3.3, -4.91, 24.62], [-3.32, -2.15, 24.7], [-1.64, -2.55, 25.59], [-1.63, -4.43, 25.72], [-1.58, -1.96, 27.35], [-1.55, -0.08, 27.47], [-3.23, -4.41, 28.44], [-3.37, -2.2, 28.34], [-3.33, -0.03, 6.99], [-6.65, -7.01, 7.02], [-4.99, -7.44, 7.85], [-4.99, -9.36, 8.0], [-4.99, -6.9, 9.67], [-4.99, -5.02, 9.79], [-6.65, -9.56, 10.69], [-6.65, -7.4, 10.74], [-6.64, -9.86, 12.81], [-6.64, -7.09, 12.86], [-4.98, -7.49, 13.78], [-4.98, -9.37, 13.9], [-4.98, -6.9, 15.55], [-4.98, -5.03, 15.67], [-6.64, -9.56, 16.6], [-6.64, -7.4, 16.65], [-6.64, -9.86, 18.72], [-6.64, -7.09, 18.77], [-4.98, -7.49, 19.7], [-4.98, -9.37, 19.82], [-4.98, -6.9, 21.47], [-4.98, -5.03, 21.59], [-6.64, -9.56, 22.52], [-6.64, -7.4, 22.56], [-6.64, -9.86, 24.65], [-6.64, -7.1, 24.69], [-4.95, -7.49, 25.57], [-4.96, -9.36, 25.7], [-4.94, -6.89, 27.33], [-4.89, -5.01, 27.47], [-6.58, -9.66, 28.38], [-6.69, -7.5, 28.28], [-6.65, -0.03, 6.99], [-3.33, -7.01, 7.02], [-8.31, -7.44, 7.85], [-8.31, -9.36, 8.0], [-8.31, -6.9, 9.67], [-8.31, -5.02, 9.79], [-3.33, -9.56, 10.69], [-3.33, -7.4, 10.74], [-3.32, -9.86, 12.81], [-3.32, -7.09, 12.86], [-8.3, -7.49, 13.78], [-8.3, -9.37, 13.9], [-8.3, -6.9, 15.55], [-8.3, -5.03, 15.67], [-3.32, -9.56, 16.6], [-3.32, -7.4, 16.65], [-3.32, -9.86, 18.72], [-3.32, -7.09, 18.77], [-8.3, -7.49, 19.7], [-8.3, -9.37, 19.82], [-8.3, -6.9, 21.47], [-8.3, -5.03, 21.59], [-3.32, -9.56, 22.52], [-3.32, -7.4, 22.56], [-6.63, -0.01, 24.61], [-3.31, -7.08, 24.65], [-8.33, -7.49, 25.58], [-8.31, -9.37, 25.74], [-8.38, -6.9, 27.34], [-8.3, -5.04, 27.48], [-3.35, -9.43, 28.53], [-3.38, -7.32, 28.5], [-7.81, -5.72, 46.77], [-2.22, -3.74, 46.22], [-3.56, -5.74, 44.38], [-7.94, -5.74, 43.18], [-2.45, -3.77, 42.01], [-3.59, -5.74, 40.16], [-7.98, -5.74, 39.6], [-3.57, -5.74, 37.72], [-7.97, -5.73, 37.15], [-2.46, -3.77, 35.31], [-7.04, -3.78, 34.12], [-8.08, -5.61, 32.64], [-2.67, -4.11, 30.85], [-7.08, -3.18, 30.55], [-4.49, -7.7, 46.77], [-5.54, -5.72, 46.22], [-6.88, -7.72, 44.38], [-4.62, -7.71, 43.18], [-5.77, -5.74, 42.01], [-6.91, -7.71, 40.16], [-4.66, -7.71, 39.6], [-6.89, -7.71, 37.72], [-4.65, -7.71, 37.15], [-5.79, -5.74, 35.31], [-3.72, -5.75, 34.13], [-4.73, -7.61, 33.25], [-5.96, -5.44, 30.82], [-3.74, -6.35, 30.5], [-1.17, -1.78, 46.77], [-5.54, -9.66, 46.22], [-3.56, -1.8, 44.38], [-1.3, -1.79, 43.18], [-5.77, -9.69, 42.01], [-3.59, -1.79, 40.16], [-1.34, -1.79, 39.6], [-3.57, -1.79, 37.72], [-1.32, -1.78, 37.15], [-5.79, -9.69, 35.31], [-3.74, -9.7, 34.1], [-1.41, -1.89, 33.27], [-5.81, -9.71, 30.83], [-3.59, -9.71, 31.69], [-7.81, -9.67, 46.77], [-8.86, -7.69, 46.22], [-3.56, -9.69, 44.38], [-7.94, -9.69, 43.18], [-9.09, -7.71, 42.01], [-3.59, -9.69, 40.16], [-7.98, -9.69, 39.6], [-3.57, -9.68, 37.72], [-7.97, -9.68, 37.15], [-9.11, -7.71, 35.31], [-6.8, -7.76, 34.17], [-7.43, -9.68, 32.68], [-8.96, -7.77, 31.52], [-6.93, -7.53, 30.4], [-4.49, -3.75, 46.77], [-5.54, -1.77, 46.22], [-6.88, -3.77, 44.38], [-4.62, -3.76, 43.18], [-5.77, -1.79, 42.01], [-6.91, -3.76, 40.16], [-4.66, -3.76, 39.6], [-6.89, -3.76, 37.72], [-4.65, -3.76, 37.15], [-5.79, -1.79, 35.31], [-3.47, -1.73, 34.17], [-4.77, -3.96, 32.61], [-5.64, -1.76, 31.52], [-3.6, -1.97, 30.45]], "relaxed_positions_A": [[-6.65, -4.96, 6.99], [-6.65, -2.07, 7.02], [-4.99, -2.5, 7.85], [-4.99, -4.42, 8.0], [-4.99, -1.96, 9.67], [-4.99, -0.09, 9.79], [-6.65, -4.63, 10.69], [-6.65, -2.46, 10.74], [-6.64, -4.93, 12.81], [-6.64, -2.16, 12.86], [-4.98, -2.56, 13.78], [-4.98, -4.44, 13.9], [-4.98, -1.97, 15.55], [-4.98, -0.09, 15.67], [-6.64, -4.63, 16.6], [-6.64, -2.46, 16.65], [-6.64, -4.93, 18.72], [-6.64, -2.16, 18.77], [-4.98, -2.56, 19.7], [-4.98, -4.44, 19.82], [-4.98, -1.97, 21.47], [-4.98, -0.09, 21.59], [-6.64, -4.63, 22.52], [-6.64, -2.46, 22.56], [-6.62, -4.94, 24.64], [-6.63, -2.16, 24.66], [-4.99, -2.54, 25.62], [-4.95, -4.42, 25.72], [-5.12, -1.97, 27.4], [-5.08, -0.07, 27.57], [-6.56, -4.89, 28.4], [-6.71, -2.78, 28.47], [-3.33, -4.96, 6.99], [-3.33, -2.07, 7.02], [-1.67, -2.5, 7.85], [-1.67, -4.42, 8.0], [-1.67, -1.96, 9.67], [-1.67, -0.09, 9.79], [-3.33, -4.63, 10.69], [-3.33, -2.46, 10.74], [-3.32, -4.93, 12.81], [-3.32, -2.16, 12.86], [-1.66, -2.56, 13.78], [-1.66, -4.44, 13.9], [-1.66, -1.97, 15.55], [-1.66, -0.09, 15.67], [-3.32, -4.63, 16.6], [-3.32, -2.46, 16.65], [-3.32, -4.93, 18.72], [-3.32, -2.16, 18.77], [-1.66, -2.56, 19.7], [-1.66, -4.44, 19.82], [-1.66, -1.97, 21.47], [-1.66, -0.09, 21.59], [-3.32, -4.63, 22.52], [-3.32, -2.46, 22.56], [-3.3, -4.91, 24.63], [-3.31, -2.15, 24.7], [-1.63, -2.55, 25.61], [-1.63, -4.44, 25.72], [-1.57, -1.97, 27.37], [-1.54, -0.08, 27.51], [-3.22, -4.42, 28.44], [-3.37, -2.23, 28.35], [-3.33, -0.03, 6.99], [-6.65, -7.01, 7.02], [-4.99, -7.44, 7.85], [-4.99, -9.36, 8.0], [-4.99, -6.9, 9.67], [-4.99, -5.02, 9.79], [-6.65, -9.56, 10.69], [-6.65, -7.4, 10.74], [-6.64, -9.86, 12.81], [-6.64, -7.09, 12.86], [-4.98, -7.49, 13.78], [-4.98, -9.37, 13.9], [-4.98, -6.9, 15.55], [-4.98, -5.03, 15.67], [-6.64, -9.56, 16.6], [-6.64, -7.4, 16.65], [-6.64, -9.86, 18.72], [-6.64, -7.09, 18.77], [-4.98, -7.49, 19.7], [-4.98, -9.37, 19.82], [-4.98, -6.9, 21.47], [-4.98, -5.03, 21.59], [-6.64, -9.56, 22.52], [-6.64, -7.4, 22.56], [-6.64, -9.86, 24.66], [-6.64, -7.11, 24.69], [-4.95, -7.5, 25.58], [-4.95, -9.38, 25.71], [-4.92, -6.9, 27.33], [-4.88, -5.02, 27.49], [-6.58, -9.66, 28.41], [-6.69, -7.48, 28.3], [-6.65, -0.03, 6.99], [-3.33, -7.01, 7.02], [-8.31, -7.44, 7.85], [-8.31, -9.36, 8.0], [-8.31, -6.9, 9.67], [-8.31, -5.02, 9.79], [-3.33, -9.56, 10.69], [-3.33, -7.4, 10.74], [-3.32, -9.86, 12.81], [-3.32, -7.09, 12.86], [-8.3, -7.49, 13.78], [-8.3, -9.37, 13.9], [-8.3, -6.9, 15.55], [-8.3, -5.03, 15.67], [-3.32, -9.56, 16.6], [-3.32, -7.4, 16.65], [-3.32, -9.86, 18.72], [-3.32, -7.09, 18.77], [-8.3, -7.49, 19.7], [-8.3, -9.37, 19.82], [-8.3, -6.9, 21.47], [-8.3, -5.03, 21.59], [-3.32, -9.56, 22.52], [-3.32, -7.4, 22.56], [-6.63, -0.01, 24.63], [-3.31, -7.08, 24.65], [-8.33, -7.51, 25.58], [-8.31, -9.38, 25.75], [-8.38, -6.91, 27.34], [-8.3, -5.05, 27.49], [-3.33, -9.39, 28.52], [-3.38, -7.29, 28.51], [-7.83, -5.77, 46.85], [-2.23, -3.79, 46.29], [-3.57, -5.79, 44.45], [-7.96, -5.78, 43.26], [-2.46, -3.81, 42.08], [-3.61, -5.78, 40.24], [-8.0, -5.78, 39.67], [-3.59, -5.78, 37.79], [-7.98, -5.78, 37.23], [-2.48, -3.81, 35.39], [-6.97, -3.79, 34.23], [-8.11, -5.78, 32.79], [-2.71, -4.08, 30.91], [-7.13, -3.3, 30.59], [-4.5, -7.74, 46.85], [-5.55, -5.76, 46.29], [-6.89, -7.76, 44.45], [-4.64, -7.76, 43.26], [-5.78, -5.78, 42.08], [-6.93, -7.76, 40.24], [-4.68, -7.76, 39.67], [-6.91, -7.75, 37.79], [-4.66, -7.75, 37.23], [-5.8, -5.78, 35.39], [-3.65, -5.8, 34.22], [-4.72, -7.64, 33.3], [-6.02, -5.52, 30.9], [-3.82, -6.29, 30.54], [-1.18, -1.82, 46.85], [-5.55, -9.71, 46.29], [-3.57, -1.84, 44.45], [-1.32, -1.83, 43.26], [-5.78, -9.73, 42.08], [-3.61, -1.83, 40.24], [-1.36, -1.83, 39.67], [-3.59, -1.83, 37.79], [-1.34, -1.83, 37.23], [-5.8, -9.73, 35.39], [-3.74, -9.72, 34.18], [-1.4, -1.94, 33.32], [-5.93, -9.71, 30.86], [-3.74, -9.74, 31.63], [-7.83, -9.71, 46.85], [-8.88, -7.73, 46.29], [-3.57, -9.73, 44.45], [-7.96, -9.73, 43.26], [-9.11, -7.76, 42.08], [-3.61, -9.73, 40.24], [-8.0, -9.73, 39.67], [-3.59, -9.73, 37.79], [-7.98, -9.72, 37.23], [-9.13, -7.76, 35.39], [-6.83, -7.74, 34.21], [-7.62, -9.7, 32.71], [-9.12, -7.84, 31.51], [-6.99, -7.53, 30.42], [-4.5, -3.79, 46.85], [-5.55, -1.81, 46.29], [-6.89, -3.81, 44.45], [-4.64, -3.81, 43.26], [-5.78, -1.84, 42.08], [-6.93, -3.81, 40.24], [-4.68, -3.81, 39.67], [-6.91, -3.81, 37.79], [-4.66, -3.8, 37.23], [-5.8, -1.84, 35.39], [-3.5, -1.84, 34.21], [-4.78, -3.84, 32.8], [-5.78, -1.75, 31.54], [-3.66, -2.02, 30.48]], "largest_force_eV_per_A": 0.075}, "run_times": ["structure search with the learned potential PET-MAD and D3 (198 atoms): 527 s on 16 vCPUs (AMD EPYC).", "r²SCAN+rVV10 potentials and edges of a bulk crystal in our DFT code, 2 runs (7 to 8 atoms): 4 to 6 s each on 16 vCPUs (AMD EPYC).", "HSE06 band edges of a bulk crystal in our DFT code, 2 runs (7 to 8 atoms): 5 to 7 s each on 16 vCPUs (AMD EPYC).", "r²SCAN+rVV10 relaxation of a slab in our DFT code, 3 runs (70 to 198 atoms): 147 to 1,129 s each on 16 vCPUs (Intel Xeon).", "r²SCAN+rVV10 single point of a slab in our DFT code, 3 runs (70 to 198 atoms): 46 to 465 s each on 16 vCPUs (AMD EPYC, Intel Xeon)."]}